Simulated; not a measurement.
{"property": "energy of slip along a plane", "host": "GaAs", "host_structure": "zinc-blende", "slip": "slip by 1/2[1 -1 0] on (1 1 1), in the shuffle set", "condition": "2×10²⁰ free electrons per cm³", "series": ["The slip by 1/2[1 -1 0] on (1 1 1), in the shuffle set in zinc-blende GaAs, by free carriers"], "definition": "It's the generalised stacking-fault energy: the excess over the perfect crystal, for each unit of area, as the crystal above a plane slips on that below. Its highest value is the unstable fault energy, and isn't a dislocation's Peierls barrier. On the straight path the atoms and the cell relax only along the normal. Its second half mirrors its first. On the free path they also relax sideways, at right angles to the vector. No atom relaxes along the vector, and the plane keeps its smallest cell, so a lower route may exist. The carriers have a uniform background of opposite charge in place of dopants, in the neutral crystal's lattice. The smearing weakens their binding, and a deep level can draw only on the carriers of this short cell.", "method": "r²SCAN, with plane waves and PAW, in a leaning periodic cell of 14 atoms with no vacuum, and one slip plane in its 23 Å. The learned potential PET-MAD mapped 165 shifts, up to 1.4 Å to either side of the straight path, in the unstrained neutral crystal. Its lowest route gave the free path's starts. The plane waves faded out smoothly about a cutoff of 390 eV, with Gaussian smearing of 0.1 eV, and energies are taken to zero width. It was relaxed on 9×9×1 k-points, and its energy is on 20×20×2. The DFT code's search for lower electronic states ran on each final structure, and included magnetic ones. HSE06, PBEsol and LDA repeated the highest points as single points on r²SCAN's structures, at 300, 300 and 300 eV. The structures were scaled by 0.999 for PBEsol and 0.989 for LDA, which brings the pure host to that functional's own volume. HSE06 took the coarser mesh, and its energies add r²SCAN's change from that to the finer one. There is no spin–orbit coupling, and no vibration or temperature. Neighbours are listed out to 2.99 Å, or to 1.22 times the nearest one's distance if that is more.", "known_errors": "The energy of slip hasn't been checked against measurements. Cells half as long again moved six curves' tops by 0.3% on average. A search on a wider grid, with about four times the points, found no lower unbroken path for any of 20 curves drawn at random. The effect of strain or of carriers hasn't been checked against measurements.", "geometry_r2SCAN": {"vector_in_the_printed_cells_ang": [2.004, -3.471, 0.0], "its_length_ang": 4.008, "gap_between_the_atomic_planes_ang": 2.454}, "straight_path": {"highest_energy_mJ_per_m2": {"r2SCAN": 1282, "HSE06": 1278, "PBEsol": 1096, "LDA": 1144}, "agreement": "The methods agree on the sign. They span 186, or 16% of their mean size.", "its_share_of_the_vector": 0.5, "steepest_slope_r2SCAN_GPa": 10.57, "curve_r2SCAN": {"share_of_the_vector": [0.071, 0.143, 0.214, 0.286, 0.357, 0.429, 0.5], "energy_mJ_per_m2": [39.2, 156, 348, 607, 906, 1171, 1282], "restoring_stress_GPa": [2.71, 5.42, 7.97, 9.99, 10.44, 7.28, 0.0], "expansion_along_the_normal_ang": [0.0, 0.01, 0.01, 0.02, 0.04, 0.07, 0.09], "shortest_distance_across_the_plane_ang": ["Ga–As 2.46", "Ga–As 2.49", "Ga–As 2.53", "Ga–As 2.60", "Ga–As 2.72", "Ga–As 2.88", "Ga–As 3.07"]}, "at_the_highest_point_r2SCAN": {"on_the_coarser_mesh_mJ_per_m2": 1278, "nearest_inequivalent_atoms": [{"element": "Ga", "height_ang": -4.52, "neighbours_ang": "3 As at 2.456, 1 As at 2.469", "bader_charge_e": 0.74}, {"element": "As", "height_ang": -2.05, "neighbours_ang": "1 Ga at 2.469, 3 Ga at 2.479", "bader_charge_e": -0.7}, {"element": "Ga", "height_ang": -1.16, "neighbours_ang": "3 As at 2.479", "bader_charge_e": 0.75}, {"element": "As", "height_ang": 1.16, "neighbours_ang": "3 Ga at 2.490", "bader_charge_e": -0.8}, {"element": "Ga", "height_ang": 2.08, "neighbours_ang": "1 As at 2.470, 3 As at 2.490", "bader_charge_e": 0.73}, {"element": "As", "height_ang": 4.55, "neighbours_ang": "3 Ga at 2.452, 1 Ga at 2.470", "bader_charge_e": -0.76}], "cell_ang": [[4.008, 0.0, 0.0], [2.004, 3.471, 0.0], [-1.002, -0.578, 22.998]], "atoms_ang": ["As 0.000 0.000 1.180", "Ga 2.004 1.157 1.998", "As 2.004 1.157 4.456", "Ga 4.008 2.314 5.279", "As 4.008 2.314 7.748", "Ga 0.000 0.000 8.638", "As 3.006 1.735 10.962", "Ga 5.010 2.892 11.882", "As 5.010 2.892 14.351", "Ga 1.002 0.578 15.162", "As 1.002 0.578 17.627", "Ga 3.006 1.735 18.442", "As 3.006 1.735 20.903", "Ga 5.010 2.892 21.720"]}}, "free_path": {"highest_energy_mJ_per_m2": {"r2SCAN": 1178, "HSE06": 1177, "PBEsol": 992, "LDA": 1033}, "agreement": "The methods agree on the sign. They span 186, or 17% of their mean size.", "its_share_of_the_vector": 0.5, "curve_r2SCAN": {"share_of_the_vector": [0.071, 0.143, 0.214, 0.286, 0.357, 0.429, 0.5, 0.571, 0.643, 0.714, 0.786, 0.857, 0.929], "energy_mJ_per_m2": [39.1, 154, 342, 586, 856, 1086, 1178, 1086, 856, 586, 342, 154, 39.1], "restoring_stress_GPa": [2.71, 5.34, 7.67, 9.28, 9.31, 6.12, 0.0, -6.12, -9.31, -9.28, -7.67, -5.34, -2.71], "expansion_along_the_normal_ang": [0.0, 0.0, 0.01, 0.0, -0.01, -0.01, -0.01, -0.01, -0.01, 0.0, 0.01, 0.0, 0.0], "move_to_the_side_ang": [0.01, -0.03, -0.11, -0.23, -0.37, -0.5, -0.56, -0.5, -0.37, -0.23, -0.11, -0.03, 0.01], "shortest_distance_across_the_plane_ang": ["Ga–As 2.46", "Ga–As 2.48", "Ga–As 2.53", "Ga–As 2.59", "Ga–As 2.70", "Ga–As 2.85", "Ga–As 3.03", "Ga–As 2.85", "Ga–As 2.70", "Ga–As 2.59", "Ga–As 2.53", "Ga–As 2.48", "Ga–As 2.46"]}, "at_the_highest_point_r2SCAN": {"on_the_coarser_mesh_mJ_per_m2": 1175, "nearest_inequivalent_atoms": [{"element": "Ga", "height_ang": -4.46, "neighbours_ang": "2 As at 2.455, 2 As at 2.462", "bader_charge_e": 0.74}, {"element": "As", "height_ang": -2.0, "neighbours_ang": "1 Ga at 2.434, 1 Ga at 2.464, 2 Ga at 2.498", "bader_charge_e": -0.7}, {"element": "Ga", "height_ang": -1.12, "neighbours_ang": "1 As at 2.434, 2 As at 2.498", "bader_charge_e": 0.76}, {"element": "As", "height_ang": 1.12, "neighbours_ang": "1 Ga at 2.457, 2 Ga at 2.515", "bader_charge_e": -0.81}, {"element": "Ga", "height_ang": 2.05, "neighbours_ang": "1 As at 2.457, 1 As at 2.465, 2 As at 2.515", "bader_charge_e": 0.73}, {"element": "As", "height_ang": 4.52, "neighbours_ang": "3 Ga at 2.452, 1 Ga at 2.465", "bader_charge_e": -0.76}], "cell_ang": [[4.008, 0.0, 0.0], [2.004, 3.471, 0.0], [-1.491, -0.861, 22.901]], "atoms_ang": ["As 0.161 0.093 1.235", "Ga 2.165 1.250 2.053", "As 2.185 1.262 4.509", "Ga 4.192 2.420 5.334", "As 4.027 2.325 7.790", "Ga -0.020 -0.012 8.672", "As 2.670 1.541 10.911", "Ga 4.638 2.678 11.846", "As 4.685 2.705 14.311", "Ga 0.676 0.390 15.122", "As 0.677 0.391 17.585", "Ga 2.681 1.548 18.401", "As 2.679 1.546 20.861", "Ga 4.683 2.703 21.678"]}}, "perfect_crystal_r2SCAN": {"space_group": "F-43m (216)", "unstrained_cell_to_which_the_indices_refer": {"a_ang": 5.668, "b_ang": 5.668, "c_ang": 5.668, "alpha": 90.0, "beta": 90.0, "gamma": 90.0}, "bulk_modulus_at_fixed_shape_and_sites_GPa": 72, "unstrained_gap_eV": 0.96, "atoms": [{"element": "As", "neighbours_ang": "4 Ga at 2.454", "bader_charge_e": -0.77}, {"element": "Ga", "neighbours_ang": "4 As at 2.454", "bader_charge_e": 0.76}]}, "run_times": ["r²SCAN relaxation of the perfect crystal, in the DFT code (2 atoms): 9 s on 8 vCPUs (AMD EPYC).", "a search of paths of slip on the learned potential PET-MAD (8 atoms): 28 s on 16 vCPUs (AMD EPYC).", "r²SCAN single points of the perfect crystal, in the DFT code (14 atoms): 78 s on 8 vCPUs (AMD EPYC).", "r²SCAN relaxations and single points along a slip, in the DFT code, 3 runs (14 atoms): 88 to 1,564 s each on 16 vCPUs (AMD EPYC).", "HSE06 single points on r²SCAN's structures, in the DFT code (14 atoms): 199 s on 16 vCPUs (AMD EPYC).", "PBEsol search for the perfect crystal's volume, in the DFT code (2 atoms): 3 s on 8 vCPUs (AMD EPYC).", "PBEsol single points on r²SCAN's structures, in the DFT code (14 atoms): 85 s on 16 vCPUs (AMD EPYC).", "LDA search for the perfect crystal's volume, in the DFT code (2 atoms): 4 s on 8 vCPUs (AMD EPYC).", "LDA single points on r²SCAN's structures, in the DFT code (14 atoms): 80 s on 16 vCPUs (AMD EPYC)."]}